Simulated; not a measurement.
{"property": "how strain changes a point defect's energies", "host": "zinc-blende AlAs", "formula": "AlAs", "defect": "a vacancy of Al", "symbol": "v_Al", "method": "Plane-wave PAW DFT, in a supercell of 256 sites with one k-point away from Γ, Gaussian smearing of 0.01 eV and no symmetry, at 0 K and without vibrations, dispersion or spin–orbit coupling. Each charge starts from its own lowest site, structure and spin, which a search of many sites, rebonded shapes and random moves had found in r²SCAN and HSE06, without strain and with an older build. Other low shapes or spins were tried again here, and any that came lower was taken. HSE06 relaxed the atoms to 0.005 eV/Å without strain, and to 0.01 at each strain of the series. DD-r²SCAN and r²SCAN each moved the atoms again, without strain. Each method has its own lattice and elastic constants, and its cutoff's middle is 390 eV in HSE06, 450 eV in DD-r²SCAN and 450 eV in r²SCAN. DD-r²SCAN is a dielectric-dependent global hybrid on r²SCAN, whose 12.1% of exact exchange is the inverse of r²SCAN's optical permittivity. G₀W₀ gives only the slope of the host's gap, on r²SCAN's orbitals and lattice and among 6×6×6 k-points. Each relaxed cell was searched for lower electronic states, with an open shell's net spin held. A strained one starts from the unstrained structure and magnetic order, so another form may come lower under strain. Dipoles come from the stress less the perfect supercell's, averaged over the defect's own symmetry. Charged formation energies have Kumagai and Oba's correction, with r²SCAN's static permittivity and its slope in the strain. Their dipoles take the band edge's own slope, in place of the program's estimated offset.", "known_error": "Against measurements, and as a share of their mean size, HSE06 missed the volumes of 12 dopants in Si, Ge, GaAs and diamond by 20% on average, the pressure shifts of 16 levels in Si, Ge, GaAs and InP by 19%, and the traceless dipoles of 6 defects in Si and diamond by 26%, with every clear sign right. Most of those levels' shifts are largely the band's own. No other host was checked, and so no oxide or nitride.", "definitions": "Strain and stress are positive in tension. The conventional cell's a lies along x and its b in the plane of x and y, and tensors are listed as xx, yy, zz, yz, xz and xy. The elastic dipole is minus the formation energy's slope in the strain, with the atoms' chemical potentials fixed. The relaxation volume is that energy's slope in the pressure, where 1 Å³ is 6.24 meV/GPa. It's the crystal's change of volume at a fixed number of sites. An atom's listed neighbours are only its nearest, and may leave out bonds that are over about a tenth longer. So these volumes and the series leave out the new site that a vacancy's atom may take elsewhere, which its formation volume and enthalpy would include. A charged defect's values depend on where its electrons go, and have the Fermi level tied to the valence band's top unless they name the conduction band. Where a strain splits either edge, dipoles and slopes take its mean, while the series takes the highest valence state and the lowest conduction one. Under biaxial strain the crystal is a film on the named plane with a free face, and under uniaxial stress a bar along the named direction with free sides, both by linear elasticity. Slopes are for the printed orientation under each equivalent plane or direction. The series takes at each sign the one that lowers the energy most, as if the defect could turn. Each charge is oriented and turned by itself, so the difference of two charges' printed slopes needn't be a level's.", "notes": ["At the charge +1: The search met a lower arrangement of the same atoms, as another defect or with the host rebuilt, so this one is only metastable.", "At the charge +1: Another spin lay close in the search, so the spin is uncertain.", "At the charge 0: Another spin lay close in the search, so the spin is uncertain.", "At the charge -1: Another spin lay close in the search, so the spin is uncertain.", "By the search it can also take the charge -3 and -2, at which it wasn't strained.", "At a biaxial strain of -2% in HSE06, the charge -1 may have changed its form, as an atom moved 0.32 Å and its spin moved."], "host_crystal": {"space_group": "F-43m", "a_b_c_Å": {"HSE06": [5.683, 5.683, 5.683], "DD-r²SCAN": [5.668, 5.668, 5.668], "r²SCAN": [5.679, 5.679, 5.679]}, "volume_per_atom_Å3": {"HSE06": 22.94, "DD-r²SCAN": 22.76, "r²SCAN": 22.89}, "bulk_modulus_GPa": {"HSE06": 76, "DD-r²SCAN": 78, "r²SCAN": 76}, "elastic_constants_in_HSE06_GPa": {"C11": 116, "C12": 55, "C44": 57}, "band_gap_eV": {"HSE06": 2.09, "DD-r²SCAN": 2.34, "r²SCAN": 1.81}, "gap_under_pressure_meV_per_GPa": {"HSE06": -21.4, "DD-r²SCAN": -18.2, "r²SCAN": -19.6, "G₀W₀": -13.2}, "dipole_to_add_per_unit_charge_for_the_conduction_band_in_HSE06_eV": [-1.6, -1.6, -1.6, 0.0, 0.0, 0.0]}, "states": [{"charge": 1, "net_spin_μB": 0, "structure_in_HSE06": {"point_group_within_0.04_Å": "-42m", "in_words": "A site of Al, which in the perfect crystal has 4 neighbours at a mean 2.46 Å, is empty, with 4 As at 2.60 Å from its middle. The largest moments, in μB, are 0.58 on As, 0.58 on As, -0.58 on As and -0.58 on As.", "nearest_atoms_Å": ["As -1.51 -1.51 -1.48", "As 1.51 1.51 -1.48", "As 1.51 -1.51 1.48", "As -1.51 1.51 1.48"]}, "elastic_dipole_eV": {"HSE06": [3.2, 3.2, 1.4, 0.0, 0.0, 0.0], "DD-r²SCAN": [3.0, 3.0, 1.2, 0.0, 0.0, 0.0], "r²SCAN": [1.5, 1.5, -1.0, 0.0, 0.0, 0.0]}, "relaxation_volume_Å3": {"HSE06": 5.6, "DD-r²SCAN": 4.9, "r²SCAN": 1.4}, "relaxation_volume_with_the_Fermi_level_at_the_conduction_band_Å3": {"HSE06": 2.2, "DD-r²SCAN": 2.0, "r²SCAN": -1.7}, "slopes_of_the_formation_energy": {"meV_per_%_of_biaxial_strain": {"(0 0 1)": {"HSE06": -51, "DD-r²SCAN": -50, "r²SCAN": -38}, "(0 1 0), (1 0 0)": {"HSE06": -16, "DD-r²SCAN": -13, "r²SCAN": 9}}, "meV_per_%_of_strain_under_uniaxial_stress": {"[1 1 0], [1 -1 0]": {"HSE06": -25, "DD-r²SCAN": -24, "r²SCAN": -19}, "[1 0 -1], [0 1 1], [0 1 -1], [1 0 1]": {"HSE06": -8, "DD-r²SCAN": -6, "r²SCAN": 4}}}}, {"charge": 0, "net_spin_μB": 3, "structure_in_HSE06": {"point_group_within_0.04_Å": "-43m", "in_words": "A site of Al, which in the perfect crystal has 4 neighbours at a mean 2.46 Å, is empty, with 4 As at 2.41 to 2.42 Å from its middle. The largest moments, in μB, are 0.49 on As, 0.49 on As, 0.49 on As and 0.49 on As.", "nearest_atoms_Å": ["As -1.40 1.40 1.40", "As -1.40 -1.39 -1.40", "As 1.39 1.39 -1.39", "As 1.40 -1.40 1.40"]}, "elastic_dipole_eV": {"HSE06": [-2.4, -2.4, -2.4, 0.0, 0.0, 0.0], "DD-r²SCAN": [-2.2, -2.2, -2.2, 0.0, 0.0, 0.0], "r²SCAN": [-2.4, -2.4, -2.4, 0.0, 0.0, 0.0]}, "relaxation_volume_Å3": {"HSE06": -5.0, "DD-r²SCAN": -4.5, "r²SCAN": -5.0}, "slopes_of_the_formation_energy": {"meV_per_%_of_biaxial_strain": {"(0 0 1), (0 1 0), (1 0 0)": {"HSE06": 25, "DD-r²SCAN": 23, "r²SCAN": 25}}, "meV_per_%_of_strain_under_uniaxial_stress": {"[1 1 0], [1 -1 0], [1 0 -1], [0 1 1], [0 1 -1], [1 0 1]": {"HSE06": 12, "DD-r²SCAN": 11, "r²SCAN": 12}}}}, {"charge": -1, "net_spin_μB": 2, "structure_in_HSE06": {"point_group_within_0.04_Å": "mm2", "in_words": "A site of Al, which in the perfect crystal has 4 neighbours at a mean 2.46 Å, is empty, with 2 As at 2.21 Å and 2 As at 2.53 Å from its middle. The largest moments, in μB, are 0.58 on As and 0.58 on As.", "nearest_atoms_Å": ["As 1.30 1.30 -1.22", "As -1.30 -1.30 -1.22", "As 1.46 -1.46 1.45", "As -1.46 1.47 1.45"]}, "elastic_dipole_eV": {"HSE06": [-2.6, -2.6, -5.0, 0.0, 0.0, 2.4], "DD-r²SCAN": [-2.3, -2.3, -4.7, 0.0, 0.0, 2.5], "r²SCAN": [-2.7, -2.7, -5.1, 0.0, 0.0, 2.6]}, "relaxation_volume_Å3": {"HSE06": -7.2, "DD-r²SCAN": -6.3, "r²SCAN": -7.4}, "relaxation_volume_with_the_Fermi_level_at_the_conduction_band_Å3": {"HSE06": -3.8, "DD-r²SCAN": -3.4, "r²SCAN": -4.2}, "slopes_of_the_formation_energy": {"meV_per_%_of_biaxial_strain": {"(0 0 1)": {"HSE06": 4, "DD-r²SCAN": 0, "r²SCAN": 6}, "(0 1 0), (1 0 0)": {"HSE06": 51, "DD-r²SCAN": 48, "r²SCAN": 52}}, "meV_per_%_of_strain_under_uniaxial_stress": {"[1 1 0]": {"HSE06": -22, "DD-r²SCAN": -25, "r²SCAN": -24}, "[1 -1 0]": {"HSE06": 26, "DD-r²SCAN": 25, "r²SCAN": 29}, "[1 0 -1], [0 1 1], [0 1 -1], [1 0 1]": {"HSE06": 25, "DD-r²SCAN": 24, "r²SCAN": 26}}}}], "levels": [{"transition": "(+1/0)", "notes": ["In r²SCAN it lies outside the gap."], "above_the_valence_band_eV": {"HSE06": 0.09, "DD-r²SCAN": 0.18, "r²SCAN": -0.1}, "growth_of_its_distance_from_the_valence_band_meV_per_GPa": {"HSE06": -66, "DD-r²SCAN": -59, "r²SCAN": -40}, "growth_of_its_distance_from_the_conduction_band_meV_per_GPa": {"HSE06": 45, "DD-r²SCAN": 41, "r²SCAN": 20}}, {"transition": "(0/-1)", "above_the_valence_band_eV": {"HSE06": 0.74, "DD-r²SCAN": 0.85, "r²SCAN": 0.57}, "growth_of_its_distance_from_the_valence_band_meV_per_GPa": {"HSE06": -14, "DD-r²SCAN": -11, "r²SCAN": -15}, "growth_of_its_distance_from_the_conduction_band_meV_per_GPa": {"HSE06": -8, "DD-r²SCAN": -7, "r²SCAN": -5}}], "agreement_of_the_methods": "Each of the defect's volumes and slopes has 3 methods. Of the 18 that aren't close to zero, they differ on the sign of 2 (the volume of the charge +1 at the conduction band and the biaxial slope for the charge +1 on (0 1 0)), and their range is a median 21% of the largest size. They agree on the order of the charges' volumes.", "series_in_HSE06": {"hydrostatic_pressure": {"volume_change_%": [-1.5, 0.0, 1.5], "pressure_GPa": [1.17, 0.0, -1.1], "band_gap_eV": [2.066, 2.091, 2.114], "charge_+1": {"change_in_formation_energy_meV": [27, 0, -49], "the_same_at_the_conduction_band_meV": [2, 0, -26], "mean_distance_from_an_empty_site_of_Al_to_its_neighbours_Å": [2.527, 2.601, 2.666]}, "charge_0": {"change_in_formation_energy_meV": [-48, 0, 25], "mean_distance_from_an_empty_site_of_Al_to_its_neighbours_Å": [2.354, 2.415, 2.473]}, "charge_-1": {"change_in_formation_energy_meV": [-64, 0, 40], "mean_distance_from_an_empty_site_of_Al_to_its_neighbours_Å": [2.313, 2.368, 2.421]}, "(+1/0)_above_the_valence_band_eV": [0.011, 0.085, 0.159], "(0/-1)_above_the_valence_band_eV": [0.728, 0.745, 0.76]}, "biaxial_strain_on_(0 0 1)_unless_another_is_named": {"strain_%": [-2.0, -1.0, 0.0, 1.0, 2.0], "stress_GPa": [-2.53, -1.23, 0.0, 1.15, 2.24], "volume_change_per_unit_strain": 1.05, "band_gap_eV": [1.918, 2.006, 2.091, 1.98, 1.877], "rise_of_the_valence_top_beyond_its_mean_slope_meV": [76, 36, 0, 65, 129], "what_spin–orbit_coupling_would_add_to_that_rise_meV": [1, 0, 0, -27, -43], "charge_+1": {"plane": ["(0 1 0)", "(0 1 0)", null, "(0 0 1)", "(0 0 1)"], "change_in_formation_energy_meV": [0, 28, 0, 3, -16], "the_same_at_the_conduction_band_meV": [-173, -57, 0, -108, -231], "mean_distance_from_an_empty_site_of_Al_to_its_neighbours_Å": [2.447, 2.541, 2.601, 2.637, 2.674]}, "charge_0": {"change_in_formation_energy_meV": [-106, -39, 0, 12, 0.0], "mean_distance_from_an_empty_site_of_Al_to_its_neighbours_Å": [2.331, 2.371, 2.415, 2.455, 2.496]}, "charge_-1": {"plane": ["(0 1 0)", "(0 1 0)", null, "(0 0 1)", "(0 0 1)"], "change_in_formation_energy_meV": [-297, -109, 0, -69, -153], "mean_distance_from_an_empty_site_of_Al_to_its_neighbours_Å": [2.223, 2.323, 2.368, 2.398, 2.437]}, "(+1/0)_above_the_valence_band_eV": [-0.021, 0.019, 0.085, 0.095, 0.102], "notes": ["At -2%, (+1/0) lies in the valence band, so the charge +1 isn't stable in the gap there, though the supercell holds it."], "(0/-1)_above_the_valence_band_eV": [0.554, 0.674, 0.745, 0.664, 0.591]}, "uniaxial_stress_along_[1 1 0]_unless_another_is_named": {"strain_%": [-1.0, 0.0, 1.0], "stress_GPa": [-1.19, 0.0, 1.14], "volume_change_per_unit_strain": 0.51, "band_gap_eV": [2.005, 2.091, 2.03], "rise_of_the_valence_top_beyond_its_mean_slope_meV": [62, 0, 31], "what_spin–orbit_coupling_would_add_to_that_rise_meV": [-25, 0, -3], "charge_+1": {"direction": ["[1 0 -1]", null, "[1 1 0]"], "change_in_formation_energy_meV": [58, 0, 1], "the_same_at_the_conduction_band_meV": [-28, 0, -60], "mean_distance_from_an_empty_site_of_Al_to_its_neighbours_Å": [2.572, 2.601, 2.619]}, "charge_0": {"change_in_formation_energy_meV": [-20, 0, 6], "mean_distance_from_an_empty_site_of_Al_to_its_neighbours_Å": [2.395, 2.415, 2.435]}, "charge_-1": {"direction": ["[1 -1 0]", null, "[1 1 0]"], "change_in_formation_energy_meV": [-94, 0, -55], "mean_distance_from_an_empty_site_of_Al_to_its_neighbours_Å": [2.348, 2.368, 2.38]}, "(+1/0)_above_the_valence_band_eV": [0.008, 0.085, 0.09], "(0/-1)_above_the_valence_band_eV": [0.67, 0.745, 0.684]}}, "run_times": ["r²SCAN relaxation and search for lower states of the perfect supercell, in the DFT code (256 atoms): 180 s on 32 vCPUs (AMD EPYC).", "r²SCAN relaxation, in the DFT code, 8 runs (255 atoms): 232 to 889 s each on 16 vCPUs (AMD EPYC, Intel Xeon).", "HSE06 relaxation and search for lower states of the perfect supercell, in the DFT code (256 atoms): 62 s on one H200.", "HSE06 relaxation, in the DFT code, 6 runs (255 atoms): 27 to 59 s each on one H200.", "HSE06 relaxation and search for lower states, in the DFT code, 3 runs (255 atoms): 66 to 84 s each on one H200.", "HSE06 relaxations and searches for lower states under strain of the perfect supercell, in the DFT code, 5 runs (256 atoms): 112 to 215 s each on one H200.", "HSE06 relaxations and searches for lower states under strain of the perfect supercell, in the DFT code (256 atoms): 128 s on one H100.", "HSE06 relaxations and searches for lower states under strain, in the DFT code, 2 runs (255 atoms): 420 to 435 s each on one H200.", "HSE06 relaxations and searches for lower states under strain, in the DFT code (255 atoms): 516 s on one H100.", "DD-r²SCAN relaxation and search for lower states of the perfect supercell, in the DFT code (256 atoms): 93 s on one H100.", "DD-r²SCAN relaxation and search for lower states, in the DFT code, 3 runs (255 atoms): 93 to 101 s each on one H200.", "r²SCAN relaxation and search for lower states, in the DFT code, 3 runs (255 atoms): 322 to 1,116 s each on 32 vCPUs (AMD EPYC, Intel Xeon)."]}